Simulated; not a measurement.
{"title": "Ordered monolayers of R–PO(OH)₂ (R = undec-10-enyl) on bare monoclinic HfO₂(001)", "method": "Plane-wave PAW DFT in VASP 6.6.1, at 0 K with no vibrations. rev-vdW-DF2 relaxed the structures, and r²SCAN+rVV10, optB88-vdW and BEEF-vdW are single points on those. The three vdW-DFs use VASP's recommended PAW datasets at 500 eV, and r²SCAN+rVV10 harder ones at 600 eV. The single points have real-space projectors, a dipole correction and on a metal a finer mesh of k-points than the relaxations. Smearing is Gaussian, of 0.15 eV on a metal and otherwise 0.03, and energies are extrapolated to none. At each density, rigid molecules with extended chains were packed from random starts, the learned potential PET-MAD-S with D3 relaxed and varied the best of those, and DFT relaxed the lowest few. The free molecule is the lowest of up to four conformers, with its chain extended. A second search on the potential began from the lowest arrangements of the heads and their protons that it had found with ethyl tails.", "known_errors": "This kind of calculation missed our marks against measured monolayers, each of which was compared at its measured density, or else at the one with the lowest energy per molecule. For 33 layers the change of work function was off by 0.5 to 0.6 eV (69 to 87%, by the functional), mostly too negative, which is about as poor as guessing one value. Only 8 of those were measured from a clean face, and there rev-vdW-DF2 was off by 0.4 eV (56%). The tilts of 22 were off by 23° (109%), mostly too large. The thicknesses of 13 were off by 18%, and the densities of 18 by 19%, both mostly too small. The energies are unchecked. A second, harder search of 55 random layers found a packing over 0.1 eV lower for 3 of them, by up to 0.3 eV (16%). It moved their changes of work function, which depend strongly on the packing, by about 0.14 eV (12%) on average, and by up to 1.6 eV. Finer k-points moved 16 layers' energies by at most 0.02 eV (0.3% on average). The layer is a perfect crystal with at most three molecules in its cell, on a flat face. So small a cell can space the heads unevenly, which overstates a layer's crowding. A real layer has disordered chains, domains and pinholes, and may rebuild the face, as thiolates do on Cu, Ag and Au by binding adatoms. The search started from the stated form of the head, with acidic protons free to move, so another form may be lower. No barrier to forming the layer, or to its falling apart, was calculated. The energies leave out the entropy that a gas loses on binding, and any solvent, so they don't by themselves say which density forms. ", "face": {"name": "bare monoclinic HfO₂(001)", "made": "The slab was cut from the bulk crystal, with 4 trilayers, of which the lowest is held. Its back is bare and relaxed. It keeps the lattice constants of r²SCAN+rVV10, and was relaxed again in each layer's own cell.", "reference": "In some cells the clean face takes another form, which in rev-vdW-DF2 lowers its energy by 0.26 eV per nm², and changes its work function by +0.32 eV. The energies and changes of work function all count from that form, whose gain per area and vacuum level are from runs in one such cell."}, "molecule": {"formula": "C₁₁H₂₃O₃P", "smiles": "OP(=O)(O)CCCCCCCCCC=C", "R": "undec-10-enyl"}, "equation": "R–PO(OH)₂ → RPO₃H* + H*", "notation": "* marks what is on the face, and a negative energy is downhill from the clean face and the gas. The H* is on one of the face's anions. A tilt is from the face's normal, and the thickness runs from the clean face's highest atom to each molecule's highest, both other than H, and is averaged over the cell's molecules. The change of work function is that of the vacuum level over the face, against that under the slab. It leaves out band bending.", "layers": [{"molecules_per_nm²": 3.79, "area_per_molecule_Å²": 26.4, "molecules_in_the_cell": 1, "k_points": "3×3", "energy_of_the_equation_per_molecule_eV": {"rev-vdW-DF2": -4.15, "r²SCAN+rVV10": -4.54, "optB88-vdW": -4.67, "BEEF-vdW": -3.18}, "energy_per_area_in_rev-vdW-DF2_eV_per_nm²": -15.7, "change_of_work_function_eV": {"rev-vdW-DF2": -1.59, "r²SCAN+rVV10": -1.59, "optB88-vdW": -1.6, "BEEF-vdW": -1.56}, "tilt_of_each_tail_degrees": [49], "thickness_Å": 10.9, "gauche_bonds_within_the_cell's_tails": 0, "each_molecule's_bonds_to_the_face_Å": ["O–Hf 2.17, O–Hf 2.24, O–Hf 2.44"], "packings_relaxed_with_the_potential": 240, "DFT's_other_packings_above_it_eV_per_molecule": [0.05, 0.11, 0.35], "notes_on_the_results": {"doubts": ["One of the face's O has moved by 0.8 Å under the layer, and the values include that change of the face."]}}, {"molecules_per_nm²": 2.53, "area_per_molecule_Å²": 39.6, "molecules_in_the_cell": 2, "k_points": "2×3", "energy_of_the_equation_per_molecule_eV": {"rev-vdW-DF2": -4.35, "r²SCAN+rVV10": -4.84, "optB88-vdW": -4.81, "BEEF-vdW": -3.44}, "energy_per_area_in_rev-vdW-DF2_eV_per_nm²": -11.0, "change_of_work_function_eV": {"rev-vdW-DF2": -2.21, "r²SCAN+rVV10": -2.22, "optB88-vdW": -2.21, "BEEF-vdW": -2.14}, "tilt_of_each_tail_degrees": [67, 58], "thickness_Å": 8.4, "gauche_bonds_within_the_cell's_tails": 0, "each_molecule's_bonds_to_the_face_Å": ["O–Hf 2.13, O–Hf 2.17, O–Hf 2.30, O–Hf 2.38", "O–Hf 2.20, O–Hf 2.24, O–Hf 2.28, O–Hf 2.33"], "packings_relaxed_with_the_potential": 464, "DFT's_other_packings_above_it_eV_per_molecule": [0.0, 0.1, 0.49], "notes_on_the_results": {"doubts": ["Protons moved as it relaxed. In each cell the molecules have given 4 to the face, where by the equation they give 2. The values are of the relaxed structure.", "One of the face's O has moved by 2.8 Å under the layer, and the values include that change of the face."]}}], "between_the_densities": {"molecules_per_nm²_with_the_lowest_energy_per_molecule": {"rev-vdW-DF2": 2.53, "r²SCAN+rVV10": 2.53, "optB88-vdW": 2.53, "BEEF-vdW": 2.53}, "one_density_is_within_0.05_eV_of_the_lowest_in_every_method": true, "energy_of_each_added_molecule_eV": {"from 2.53 to 3.79 per nm²": {"rev-vdW-DF2": -3.7, "r²SCAN+rVV10": -4.0, "optB88-vdW": -4.4, "BEEF-vdW": -2.7}}, "note": "An added molecule's energy is a small difference between two layers, which magnifies their errors several times."}, "structure_of_one_layer": {"molecules_per_nm²": 3.79, "cell_Å": [[5.089, 0.0, 0.0], [0.0, 5.184, 0.0], [0.0, 0.0, 48.0]], "atoms_Å": ["O 4.04 3.69 1.00 held", "O 1.29 1.03 1.26 held", "Hf 2.81 4.95 1.89 held", "Hf 0.11 2.40 2.10 held", "O 1.55 3.67 2.67 held", "O 3.63 1.30 3.00 held", "O 3.94 3.97 3.57", "O 0.87 1.61 4.00", "Hf 2.48 2.81 4.46", "Hf 4.75 0.22 4.83", "O 1.25 4.18 5.28", "O 3.18 1.30 5.75", "O 3.61 3.85 6.15", "O 0.43 0.96 6.69", "Hf 2.08 4.96 7.10", "Hf 4.31 2.37 7.47", "O 0.85 3.55 7.92", "O 2.75 1.31 8.38", "O 3.19 3.95 8.79", "O -0.01 1.60 9.33", "Hf 1.66 2.75 9.73", "Hf 3.94 0.17 10.15", "O 0.50 4.21 10.58", "O 2.13 1.00 10.87", "O 3.06 3.42 11.34", "P 3.81 2.60 12.46", "O 4.42 1.28 11.96", "O 4.97 3.54 12.98", "C 2.76 2.36 13.89", "C 2.42 3.68 14.60", "C 1.43 3.50 15.74", "C 0.88 4.83 16.25", "C -0.09 4.69 17.42", "C -0.69 6.02 17.88", "C -1.63 5.89 19.08", "C -2.20 7.22 19.55", "C -3.01 7.11 20.85", "C -3.44 8.43 21.40", "C -4.66 8.72 21.87", "H 5.42 3.93 12.15", "H 3.30 1.66 14.57", "H 1.85 1.84 13.54", "H 3.35 4.15 14.97", "H 2.00 4.39 13.86", "H 0.58 2.87 15.40", "H 1.91 2.94 16.57", "H 1.72 5.49 16.55", "H 0.38 5.35 15.41", "H -0.91 4.00 17.14", "H 0.42 4.21 18.28", "H -1.22 6.49 17.04", "H 0.13 6.72 18.14", "H -2.45 5.19 18.83", "H -1.07 5.41 19.91", "H -2.83 7.66 18.76", "H -1.37 7.94 19.71", "H -2.37 6.60 21.61", "H -3.89 6.45 20.70", "H -2.67 9.21 21.41", "H -5.45 7.98 21.88", "H -4.89 9.71 22.28", "H 1.43 0.26 10.86"]}, "run_times": ["rev-vdW-DF2 relaxation of a molecule in VASP, with the learned potential PET-MAD-S choosing the steps, 3 runs (38 atoms): 414 to 546 s each on 32 vCPUs (AMD EPYC, Intel Xeon).", "single points of a molecule in VASP, in rev-vdW-DF2, optB88-vdW, BEEF-vdW (38 atoms): 464 s on 32 vCPUs (AMD EPYC).", "single points of a molecule in VASP, in r²SCAN+rVV10 (38 atoms): 563 s on 32 vCPUs (AMD EPYC).", "search over packings with the learned potential PET-MAD-S and D3, 11 runs (37 to 62 atoms): 171 to 568 s each on 16 vCPUs (AMD EPYC, Intel Xeon).", "rev-vdW-DF2 relaxation in VASP, with the learned potential PET-MAD-S choosing the steps, 10 runs (62 to 148 atoms): 212 to 3,455 s each on 32 vCPUs (AMD EPYC, Intel Xeon).", "rev-vdW-DF2 relaxation in VASP, with the learned potential PET-MAD-S choosing the steps, 2 runs (24 atoms): 178 to 388 s each on 16 vCPUs (AMD EPYC, Intel Xeon).", "single points in VASP, in rev-vdW-DF2, optB88-vdW, BEEF-vdW, 3 runs (62 to 148 atoms): 281 to 1,478 s each on 32 vCPUs (AMD EPYC).", "single points in VASP, in r²SCAN+rVV10, 4 runs (24 to 148 atoms): 299 to 2,153 s each on 32 vCPUs (AMD EPYC).", "single points in VASP, in rev-vdW-DF2, with spin, 2 runs (62 to 148 atoms): 229 to 1,190 s each on 32 vCPUs (AMD EPYC, Intel Xeon).", "single points in VASP, in rev-vdW-DF2, optB88-vdW, BEEF-vdW (24 atoms): 341 s on 16 vCPUs (AMD EPYC).", "search over packings with the learned potential PET-MAD-S and D3, 11 runs (98 to 148 atoms): 724 to 2,383 s each on 32 vCPUs (AMD EPYC, Intel Xeon)."]}